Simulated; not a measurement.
{"film": "amorphous In₂O₃ (in cells of 150 atoms)", "defect": "an oxygen vacancy", "series": "Oxygen vacancies in amorphous In₂O₃ (in cells of 150 atoms), from site to site", "method": "Plane-wave PAW DFT in our DFT code, at the one k-point (¼, ¼, ¼) and at the film's own fixed lattice. r²SCAN found the structures, with the middle of a smooth cutoff at 330 eV in the searches and then at 540 eV. HSE06, DD-PBE0 and HISS are single points at those structures, at 510 eV. DD-PBE0 has 1/ε∞ = 0.238 of exact exchange, by the film's calculated ε∞, and HISS is a double range-separated hybrid. An even number of electrons was relaxed without spin, and then tested for a lower magnetic state in r²SCAN, but in the hybrids only at saddles with a narrow gap. \"HSE06, relaxed\" is no single point, but has each structure converged again in HSE06. At each charge DFT relaxed starting structures about the site, and for a full shell that stayed there a learned potential proposed more. The lowest form at the site was taken, which needn't be the lowest in the cell. Where hops were searched, it then settled, step by step, into any lower minimum that it reaches with its electrons kept, either over less than 0.2 eV or, if that minimum is no hop away, by a way no higher than its lowest hop. Values are for the settled form unless they say otherwise. A vacancy lies at that O site of the perfect film which is left over when all O are matched to those by the least movement, so it can move while trapped electrons stay on some of the same metals. An ionised one often settles at another site, and its main level then includes that move. Annealing, which wasn't done, would let an ionised one find lower sites and the glass close up further about it, and so raise its levels. Where no other start held two electrons, some moved metals or an O by 1 to 3 Å to make room for them, and how fast such a form arises is unknown. A hop moves an O or H by over 1.5 Å to another site, or changes what an H is bonded to. It keeps any trapped electrons at every minimum and saddle on its way, and in r²SCAN has a barrier back of at least 0.15 eV. Its barrier is r²SCAN's highest saddle over the start, with no zero-point energy or correction for images. Where it has several, those within 0.1 eV of that one were tested too, and some lower ones, as where its prefactor is large. Its rate adds the waiting time over any of them that lengthens the wait by a quarter or more in some method. An untested one may still be the slowest. A rate is along that one way, and counts no time in any minimum but the start. A hop's end may fall further. A single hop may be undone, so these aren't the activation energies of diffusion. Climbing-image nudged elastic bands (NEBs) ran towards the likeliest neighbouring minima. A saddle was sought at each hump, and any that converged was relaxed down both sides, until saddles, or NEBs with no hump, joined the two ends, or a few rounds had run. The lowest hops found are given, with each sort of end in turn. Rates are from harmonic transition-state theory with quantum modes and no thermal expansion, times Skodje and Truhlar's tunnelling factor for a parabolic barrier. A prefactor is one saddle's rate divided by exp(−barrier/kT), so it includes the zero-point energy, which the barrier leaves out. Every method's rate has r²SCAN's prefactor, in which any other mode within 15 cm⁻¹ of zero counts as 15. The modes are the whole cell's, at the lower cutoff. Structures and charges are r²SCAN's. A metal counts as bonded to O and to H within 2.65 and 2.45 Å for In. A bond to O is broken or made if it passes that by 0.15 Å on both sides. Coordinates are in Å from the O, the vacant site, the H or the middle of two H.", "film's_making": "The film is modelled by 6 cubic and periodic cells of 150 atoms, with no surface and no hydrogen of their own. They're fully oxidised (In at +3), so no cation dopes them, and they have no carriers. A learned potential cooled each from a melt, at 30 K/ps from 1,900 to 700 K, at no pressure. 6 more of this film's cells were dropped for beginning to crystallise. r²SCAN relaxed the cells to zero pressure, though a cube keeps a shear stress, mostly of 1 to 2 GPa, and aged them: it put a vacancy (neutral, and +2) or a proton at each O, or a hydride beside each metal atom, relaxed, undid that and relaxed again, and kept forms that were over 0.04 eV lower with no O–O or metal–metal bond. A wider search can still find lower ones. A sputtered or ALD film isn't made so, and its structure may differ.", "known_errors": "A random sample of defects was repeated, across some tens of amorphous oxides of In or Sn with various other cations. At the same structures, 55 r²SCAN barriers differed in VASP by 0.04 eV (root mean square; 5% of their mean). Against the RPA at the same structures, 227 barriers differed by 14% of their mean in r²SCAN, 8% in HSE06, 7% in DD-PBE0 and 18% in HISS (root mean squares). On average r²SCAN's were 7% lower, and HISS's 7% higher. The following tests are of the same methods in amorphous In–Ga–Zn oxides, and not in this film. At 34 sites r²SCAN's search was repeated with twice the effort and another seed. Of their 50 lowest barriers, 37 stayed within 0.05 eV. The rest moved by a median of 24%, and three several-fold, mostly as the defect began in another form. At the full cutoff and with opposite finite differences, 12 hops' r²SCAN prefactors moved by 0.08 of a decade (root mean square; 20%), but the harmonic approximation itself wasn't tested. Converged again in cells eight times as large, in r²SCAN at the lower cutoff, 61 barriers moved by 0.10 eV (root mean square; 12% of their mean), and most where the defect rearranges the film widely. Nine more had saddles whose filled level lay over r²SCAN's conduction edge or within 0.3 eV of it, and at least four of those ionised. Even with their electrons kept at the defect, the nine fell by 25% on average (17% in HSE06 at those structures), and two by over 75%. ", "lab_check": "Nothing that this method gives for defects in this film has been checked against measurements. Against six measured amorphous oxides with Sn or Mg, HSE06's gaps were on average 31% too narrow, and HISS's and DD-PBE0's 12 and 15% off (root mean squares). What follows is of the same method in oxides of In, Ga and Zn alone. We found no measured barrier or rate that is known to be this defect's, so these values are unchecked. Models of films' anneals and transistors' drift that were built on like calculations have missed their tests against measurements.", "cell": {"atoms": "In60 O90", "side_Å": 12.55, "film's_density_g/cm³": 7.01}, "site": "cell 3, site 101 (In3), an O that was chosen at random, apart from its cell's others", "charges": [{"charge": "+2", "start": {"vacant_O_site_in_the_perfect_film,_which_isn't_the_chosen_one": {"its_metals_(and_how_many_O_each_has)": "In at 2.10 Å (6 O), In at 2.14 Å (6 O), In at 2.16 Å (6 O)", "Bader_charge_e": -1.29, "electron's_potential_energy_over_the_mean_at_O_eV": 0.68}}, "search": "25 relaxations at neighbouring places, 31 NEBs and 35 saddles", "hops": [{"hop": "the vacancy moves", "saddles_on_the_way": 2, "film's_change": {"furthest_move": "O by 1.96 Å", "move_over_0.5_Å": "5 O and 1 In", "bonds_broken": "4 In–O", "bonds_made": "5 In–O"}, "saddle": {"its_unstable_mode_moves_most": "O", "moving_O's_metals": "In at 2.03 Å (5 O), In at 2.03 Å (5 O)", "atoms_within_3.5_Å_of_the_moving_O_xyz": "O 0.00 0.00 0.00; In -1.63 -0.80 0.90; In 1.51 -0.44 -1.30; In 0.38 2.57 -0.66; O 2.15 1.50 -0.71; O -0.72 2.50 1.14; In 1.50 -0.82 2.31; O -0.47 -1.27 2.67; O -1.45 -2.85 0.54; O -2.83 -1.13 -1.12; O 1.20 -2.62 -1.56; O 0.92 0.18 -3.19; In -2.38 0.55 -2.33; O -1.13 2.26 -2.27; O -3.05 0.53 1.61", "imaginary_wavenumber_cm⁻¹": 148}, "end": {"metals_about_the_emptied_site": "In4"}, "end_over_the_start_eV": {"r²SCAN": 0.72, "HSE06": 0.7, "DD-PBE0": 0.7, "HISS": 0.76, "HSE06, relaxed": 0.68}, "barrier_eV": {"r²SCAN": 1.13, "HSE06": 1.14, "DD-PBE0": 1.14, "HISS": 1.23, "HSE06, relaxed": 1.14}, "barrier's_range_across_methods": {"eV": 0.1, "percent_of_their_mean": 9}, "zero-point_change_eV": -0.01, "rates": {"100 °C": {"prefactor_THz": 5.1, "log10_of_the_rate_per_second": {"r²SCAN": -2.6, "HSE06": -2.7, "DD-PBE0": -2.7, "HISS": -3.9, "HSE06, relaxed": -2.6}, "range_in_decades": 1.3}, "250 °C": {"prefactor_THz": 5.0, "log10_of_the_rate_per_second": {"r²SCAN": 1.8, "HSE06": 1.7, "DD-PBE0": 1.7, "HISS": 0.8, "HSE06, relaxed": 1.8}, "range_in_decades": 1.0}, "400 °C": {"prefactor_THz": 5.0, "log10_of_the_rate_per_second": {"r²SCAN": 4.2, "HSE06": 4.2, "DD-PBE0": 4.2, "HISS": 3.5, "HSE06, relaxed": 4.2}, "range_in_decades": 0.7}}}, {"hop": "the vacancy moves", "saddles_on_the_way": 1, "film's_change": {"furthest_move": "O by 1.73 Å", "move_over_0.5_Å": "1 O and 2 In", "bonds_broken": "2 In–O", "bonds_made": "2 In–O"}, "saddle": {"its_unstable_mode_moves_most": "O", "moving_O's_metals": "In at 1.99 Å (5 O), In at 2.02 Å (6 O)", "atoms_within_3.5_Å_of_the_moving_O_xyz": "O 0.00 0.00 0.00; In -0.09 -1.37 1.44; In -0.04 0.81 -1.85; In 2.79 -0.25 -0.37; O 1.78 -0.42 -2.23; O 2.01 -1.78 1.19; O 0.79 0.18 2.85; O -2.06 1.48 -1.60; O -1.05 -2.87 0.14; In -3.21 0.31 -0.15; O 0.92 2.66 -1.66; O -0.78 -0.62 -3.20; In -1.56 -2.22 -2.14", "imaginary_wavenumber_cm⁻¹": 180}, "end": {"metals_about_the_emptied_site": "In4"}, "end_over_the_start_eV": {"r²SCAN": 0.94, "HSE06": 0.9, "DD-PBE0": 0.91, "HISS": 0.91, "HSE06, relaxed": 0.88}, "barrier_eV": {"r²SCAN": 1.25, "HSE06": 1.25, "DD-PBE0": 1.25, "HISS": 1.28, "HSE06, relaxed": 1.24}, "barrier's_range_across_methods": {"eV": 0.05, "percent_of_their_mean": 4}, "zero-point_change_eV": -0.01, "rates": {"100 °C": {"prefactor_THz": 27.0, "log10_of_the_rate_per_second": {"r²SCAN": -3.5, "HSE06": -3.5, "DD-PBE0": -3.5, "HISS": -3.9, "HSE06, relaxed": -3.3}, "range_in_decades": 0.6}, "250 °C": {"prefactor_THz": 27.0, "log10_of_the_rate_per_second": {"r²SCAN": 1.4, "HSE06": 1.4, "DD-PBE0": 1.4, "HISS": 1.1, "HSE06, relaxed": 1.5}, "range_in_decades": 0.5}, "400 °C": {"prefactor_THz": 28.0, "log10_of_the_rate_per_second": {"r²SCAN": 4.1, "HSE06": 4.1, "DD-PBE0": 4.1, "HISS": 3.8, "HSE06, relaxed": 4.2}, "range_in_decades": 0.4}}}, {"hop": "the vacancy moves", "saddles_on_the_way": 2, "film's_change": {"furthest_move": "O by 2.78 Å", "move_over_0.5_Å": "9 O and 4 In", "bonds_broken": "11 In–O", "bonds_made": "13 In–O"}, "saddle": {"its_unstable_mode_moves_most": "O", "moving_O's_metals": "In at 2.04 Å (5 O), In at 2.09 Å (6 O), In at 2.28 Å (6 O)", "atoms_within_3.5_Å_of_the_moving_O_xyz": "O 0.00 0.00 0.00; In 0.37 1.93 -0.53; In -0.70 -1.34 1.44; In 1.95 -1.03 -0.56; O 0.90 -0.82 -2.46; O 2.48 1.10 -0.41; In -0.96 -1.66 -2.10; O 1.09 -2.52 0.75; O -1.57 -2.37 -0.26; O 0.76 -0.73 2.88; O -1.64 2.62 0.00; O -2.79 -0.51 1.48; In 0.55 1.36 3.13; In -2.70 1.59 1.47; O 0.03 2.43 -2.51", "imaginary_wavenumber_cm⁻¹": 52}, "end": {"metals_about_the_emptied_site": "In4"}, "end_over_the_start_eV": {"r²SCAN": 0.87, "HSE06": 0.87, "DD-PBE0": 0.86, "HISS": 0.93}, "barrier_eV": {"r²SCAN": 1.37, "HSE06": 1.43, "DD-PBE0": 1.42, "HISS": 1.55, "HSE06, relaxed": 1.41}, "barrier's_range_across_methods": {"eV": 0.19, "percent_of_their_mean": 13}, "zero-point_change_eV": -0.04, "rates": {"100 °C": {"prefactor_THz": 73.0, "log10_of_the_rate_per_second": {"r²SCAN": -4.6, "HSE06": -5.4, "DD-PBE0": -5.3, "HISS": -7.1, "HSE06, relaxed": -5.2}, "range_in_decades": 2.5}, "250 °C": {"prefactor_THz": 69.0, "log10_of_the_rate_per_second": {"r²SCAN": 0.7, "HSE06": 0.1, "DD-PBE0": 0.2, "HISS": -1.1, "HSE06, relaxed": 0.2}, "range_in_decades": 1.8}, "400 °C": {"prefactor_THz": 67.0, "log10_of_the_rate_per_second": {"r²SCAN": 3.6, "HSE06": 3.2, "DD-PBE0": 3.2, "HISS": 2.2, "HSE06, relaxed": 3.3}, "range_in_decades": 1.4}}, "notes": ["At the end, relaxing in HSE06 led to another structure, with a move of 0.6 Å, so that has no value."]}]}, {"charge": "0", "start": {"vacant_O_site_in_the_perfect_film": {"its_metals_(and_how_many_O_each_has)": "In at 2.07 Å (6 O), In at 2.18 Å (5 O), In at 2.24 Å (6 O)", "Bader_charge_e": -1.29, "electron's_potential_energy_over_the_mean_at_O_eV": 0.2}, "trapped_electrons": {"of_the_highest_filled_level": "In with 5 O has 19% (and gains 0.60 e), In with 4 O has 9% (and gains 0.29 e)", "closest_of_those_metals": "In–In at 3.35 Å, against 3.54 in the perfect film"}}, "search": "13 relaxations at neighbouring places, 11 NEBs and 9 saddles", "ionising": "It can give electrons to the conduction band. In r²SCAN the lowest such way found has its top 0.02 eV over the start. That is only an upper bound, and has no rate, since the band lies well over its true edge at this k-point.", "hops": "None with a converged saddle and its electrons trapped all the way was found within about 3.5 eV, which doesn't show that there is none.", "notes": ["The search went on past any minimum in which its electrons stayed on the same two metals, or in the same lone pair of a Sn, Sb or Ge, and counted that as its own site."]}], "note_on_the_runs": "A run of rough relaxations has up to four, with the time of all and the steps of the longest.", "run_times": ["rough r²SCAN relaxations of a search, in our DFT code, 13 runs (149 atoms): 164 to 967 s each on 4 vCPUs (AMD EPYC, Intel Xeon).", "rough r²SCAN bands, with their saddles and descents, in our DFT code, 42 runs (149 atoms): 139 to 2,615 s each on 4 vCPUs (AMD EPYC, Intel Xeon).", "r²SCAN saddle search and single point, in our DFT code, 4 runs (149 atoms): 254 to 589 s each on 8 vCPUs (Intel Xeon).", "single points in HSE06, DD-PBE0, HISS, with the search for lower states, in our DFT code, 6 runs (149 atoms): 634 to 1,751 s each on 16 vCPUs (AMD EPYC, Intel Xeon).", "HSE06 saddle search and single point, in our DFT code, 3 runs (149 atoms): 818 to 1,914 s each on 16 vCPUs (AMD EPYC, Intel Xeon).", "r²SCAN relaxation and single point, in our DFT code, 3 runs (149 atoms): 224 to 512 s each on 8 vCPUs (Intel Xeon).", "HSE06 relaxation and single point, in our DFT code, 3 runs (149 atoms): 390 to 1,214 s each on 16 vCPUs (AMD EPYC, Intel Xeon).", "the whole cell's rough r²SCAN force constants, by finite differences, in our DFT code, 4 runs (149 atoms): 140 to 179 s each on one H100."]}